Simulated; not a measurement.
{"formula": "La3Ni2Rh2Ge4", "space_group": "Immm", "property": "plasma frequency and Fermi velocity", "method": {"name": "r²SCAN", "program": "The DFT code and BoltzTraP2 26.3.1", "known_error": "In our tests on 28 metals, its plasma frequencies missed the measured ones by 13% in the median and were mostly too high, most of all in the magnets Fe and FeSn, at 1.7 and 2.6 times the measured."}, "notes": ["BoltzTraP2 interpolated the bands from 1149 irreducible k-points. The sums over the Fermi surface are at 300 K, without spin–orbit coupling. The plasma frequency is Drude's, unscreened. All electrons are taken to have one mean free path λ, which isn't calculated. Correlations that make electrons heavier are left out."], "values": {"plasma_frequency_eV": 2.68, "rms_fermi_velocity_1e5_m_per_s": 3.11, "resistivity_times_mean_free_path_1e-16_ohm_m2": 23.6, "lowest_plasma_frequency_eV": 2.33, "highest_plasma_frequency_eV": 2.98, "resistivity_times_mean_free_path_along_best_axis_1e-16_ohm_m2": 18.4, "resistivity_times_mean_free_path_along_worst_axis_1e-16_ohm_m2": 28.0}, "structure": {"cell": {"a": 4.232, "b": 4.215, "c": 24.514}, "sites": [["La", "2a", 0, 0, 0], ["La", "4j", 0.5, 0, 0.3539], ["Rh", "4i", 0, 0, 0.2491], ["Ni", "4j", 0.5, 0, 0.0982], ["Ge", "4i", 0, 0, 0.4473], ["Ge", "4j", 0.5, 0, 0.1958]], "relaxed_in": "r²SCAN", "starting_structure": "a guess, made by putting other elements into a known structure and scaling its cell"}, "ground_state": {"method": "r²SCAN", "program": "dft", "energy_above_hull_meV_per_atom": 0, "magnetic_order": "none"}, "notes_on_the_results": {"notes": ["The plasma frequency is 2.98 eV along a, 2.68 along c and 2.33 along b, with a root mean square of 2.68. On their own k-mesh, these sums have 0.56 states per eV and atom at the Fermi level.", "The resistivity times λ is 18.4 × 10⁻¹⁶ Ω m² along a, 27.0 along b and 28.0 along c, with a harmonic mean of 23.6."]}, "run_times": {"this_property": ["r²SCAN single point with band energies, 7 runs (11 atoms, 200 k-points): from 18 s (bands at 75 k-points) to 73 s (bands at 1,149 k-points) on 16 vCPUs (Intel Xeon), summing to 4.5 min.", "BoltzTraP2, band interpolation and Boltzmann transport, 4 runs (11 atoms, 7 bands): from 3 s (75 irreducible k-points) to 8 s (1,149 irreducible k-points) on 4 vCPUs (Intel Xeon), summing to 18 s.", "Together these used 73 vCPU-minutes."]}}